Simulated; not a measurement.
{"series": "Interstitials diffusing along the coincidence interface of NiAl(110) with Ta-terminated WC-type TaN(0001)", "what_changes": "the moving element", "about": "These values are gathered from the members' own records, and the series may have further members that aren't given here. A pair of members is compared in the methods that have both. The methods disagree on it if two put it in opposite orders, each by more than any stated margin, and it's otherwise too close to tell if one is within that margin. Signs are counted likewise. A percentage is null where the mean size is within the margin. Agreement between methods doesn't show that they're right.", "quantities": [{"quantity": "migration barrier in the easiest direction, in eV", "methods_and_checks": ["r²SCAN forms and saddles in the DFT code, from a learned potential's search, with the other methods as single points on those structures, scaled to their own lattices. They're at 0 K, with one defect in a small periodic cell. Each migration barrier counts from the lowest state in its own cell, so an interface that binds the mover can have a higher one than the crystal and still carry more. A migration barrier leaves out the cost of forming the defect. Antisites weren't sought beside a guest, while one of the host's own defects stands for any small group that was found with that atom less or more. Guests weren't tried inside the liner or cap. This sort missed its lab check, of activation energies along wires' interfaces. Differences between liners or caps were off by 0.39 eV, or 128% of their measured size. Real liners and caps are often amorphous, and ours are crystals."], "members": [{"member": "H as an interstitial", "r²SCAN": 0.64, "PBEsol": 0.61, "RPBE": 0.58}, {"member": "B as an interstitial", "r²SCAN": 1.93, "PBEsol": 1.9, "RPBE": 1.65}, {"member": "C as an interstitial", "r²SCAN": 1.48, "PBEsol": 1.5, "RPBE": 1.37}, {"member": "N as an interstitial", "r²SCAN": 1.94, "PBEsol": 1.91, "RPBE": 1.73}, {"member": "O as an interstitial", "r²SCAN": 1.98, "PBEsol": 1.9, "RPBE": 1.76}, {"member": "F as an interstitial", "r²SCAN": 1.33, "PBEsol": 1.19, "RPBE": 1.14}, {"member": "the Al interstitial", "note": "In the perfect crystal its lowest form is Al on Ni and what that has displaced, which in r²SCAN is 0.22 eV under the lowest listed one with no antisite. For the Al interstitial, at the interface: its route along [001] passes a form with an atom on another element's site, and such routes weren't sought systematically.", "r²SCAN": 1.72, "PBEsol": 1.69, "RPBE": 1.59}, {"member": "the Ni interstitial", "r²SCAN": 1.41, "PBEsol": 1.42, "RPBE": 1.31}], "agreement": {"margin": 0.05, "all methods": {"on_each_member's_sign": {"agree": 8, "disagree": 0}, "on_each_pair's_order": {"agree": 25, "disagree": 0, "too_close_to_tell": 3}}, "PBEsol against r²SCAN": {"on_each_member's_sign": {"agree": 8, "disagree": 0}, "on_each_pair's_order": {"agree": 25, "disagree": 0, "too_close_to_tell": 3}, "mean_difference": -0.0388, "mean_absolute_difference_as_percent_of_the_mean_size": 3.0, "mean_absolute_difference_in_changes_between_members_as_percent_of_their_mean_size": 11.0}, "RPBE against r²SCAN": {"on_each_member's_sign": {"agree": 8, "disagree": 0}, "on_each_pair's_order": {"agree": 25, "disagree": 0, "too_close_to_tell": 3}, "mean_difference": -0.162, "mean_absolute_difference_as_percent_of_the_mean_size": 10.5, "mean_absolute_difference_in_changes_between_members_as_percent_of_their_mean_size": 17.6}}}, {"quantity": "segregation energy of the lowest state, in eV (negative where it's bound)", "methods_and_checks": ["r²SCAN forms and saddles in the DFT code, from a learned potential's search, with the other methods as single points on those structures, scaled to their own lattices. They're at 0 K, with one defect in a small periodic cell. Each migration barrier counts from the lowest state in its own cell, so an interface that binds the mover can have a higher one than the crystal and still carry more. A migration barrier leaves out the cost of forming the defect. Antisites weren't sought beside a guest, while one of the host's own defects stands for any small group that was found with that atom less or more. Guests weren't tried inside the liner or cap. This sort missed its lab check, of activation energies along wires' interfaces. Differences between liners or caps were off by 0.39 eV, or 128% of their measured size. Real liners and caps are often amorphous, and ours are crystals."], "members": [{"member": "H as an interstitial", "r²SCAN": -0.89, "PBEsol": -0.82, "RPBE": -0.83}, {"member": "B as an interstitial", "r²SCAN": -3.33, "PBEsol": -3.26, "RPBE": -3.02}, {"member": "C as an interstitial", "r²SCAN": -3.01, "PBEsol": -2.98, "RPBE": -2.8}, {"member": "N as an interstitial", "r²SCAN": -2.81, "PBEsol": -2.79, "RPBE": -2.63}, {"member": "O as an interstitial", "r²SCAN": -2.54, "PBEsol": -2.48, "RPBE": -2.24}, {"member": "F as an interstitial", "r²SCAN": -1.49, "PBEsol": -1.4, "RPBE": -1.37}, {"member": "the Al interstitial", "note": "In the perfect crystal its lowest form is Al on Ni and what that has displaced, which in r²SCAN is 0.22 eV under the lowest listed one with no antisite. For the Al interstitial, at the interface: its route along [001] passes a form with an atom on another element's site, and such routes weren't sought systematically. For the Al interstitial, in the perfect crystal: its lowest form has an atom on another element's site, and might come apart.", "r²SCAN": -3.47, "PBEsol": -3.49, "RPBE": -3.33}, {"member": "the Ni interstitial", "r²SCAN": -2.7, "PBEsol": -2.72, "RPBE": -2.54}], "agreement": {"margin": 0.05, "all methods": {"on_each_member's_sign": {"agree": 8, "disagree": 0}, "on_each_pair's_order": {"agree": 28, "disagree": 0}}, "PBEsol against r²SCAN": {"on_each_member's_sign": {"agree": 8, "disagree": 0}, "on_each_pair's_order": {"agree": 28, "disagree": 0}, "mean_difference": 0.0375, "mean_absolute_difference_as_percent_of_the_mean_size": 1.9, "mean_absolute_difference_in_changes_between_members_as_percent_of_their_mean_size": 4.9}, "RPBE against r²SCAN": {"on_each_member's_sign": {"agree": 8, "disagree": 0}, "on_each_pair's_order": {"agree": 28, "disagree": 0}, "mean_difference": 0.185, "mean_absolute_difference_as_percent_of_the_mean_size": 7.3, "mean_absolute_difference_in_changes_between_members_as_percent_of_their_mean_size": 10.0}}}, {"quantity": "migration barrier in the easiest direction less the perfect crystal's, in eV", "methods_and_checks": ["r²SCAN forms and saddles in the DFT code, from a learned potential's search, with the other methods as single points on those structures, scaled to their own lattices. They're at 0 K, with one defect in a small periodic cell. Each migration barrier counts from the lowest state in its own cell, so an interface that binds the mover can have a higher one than the crystal and still carry more. A migration barrier leaves out the cost of forming the defect. Antisites weren't sought beside a guest, while one of the host's own defects stands for any small group that was found with that atom less or more. Guests weren't tried inside the liner or cap. This sort missed its lab check, of activation energies along wires' interfaces. Differences between liners or caps were off by 0.39 eV, or 128% of their measured size. Real liners and caps are often amorphous, and ours are crystals."], "members": [{"member": "H as an interstitial", "r²SCAN": 0.09, "PBEsol": 0.05, "RPBE": 0.09}, {"member": "B as an interstitial", "r²SCAN": 1.67, "PBEsol": 1.74, "RPBE": 1.47}, {"member": "C as an interstitial", "r²SCAN": 1.05, "PBEsol": 1.08, "RPBE": 0.97}, {"member": "N as an interstitial", "r²SCAN": 1.4, "PBEsol": 1.4, "RPBE": 1.33}, {"member": "O as an interstitial", "r²SCAN": 1.92, "PBEsol": 1.75, "RPBE": 1.67}, {"member": "F as an interstitial", "r²SCAN": 0.99, "PBEsol": 0.95, "RPBE": 0.83}, {"member": "the Al interstitial", "note": "In the perfect crystal its lowest form is Al on Ni and what that has displaced, which in r²SCAN is 0.22 eV under the lowest listed one with no antisite. For the Al interstitial, at the interface: its route along [001] passes a form with an atom on another element's site, and such routes weren't sought systematically. For the Al interstitial, in the perfect crystal: its lowest form has an atom on another element's site, and might come apart.", "r²SCAN": 1.35, "PBEsol": 1.36, "RPBE": 1.3}, {"member": "the Ni interstitial", "r²SCAN": 1.19, "PBEsol": 1.22, "RPBE": 1.13}], "agreement": {"margin": 0.05, "all methods": {"on_each_member's_sign": {"agree": 7, "disagree": 0, "too_close_to_tell": 1}, "on_each_pair's_order": {"agree": 26, "disagree": 0, "too_close_to_tell": 2}}, "PBEsol against r²SCAN": {"on_each_member's_sign": {"agree": 7, "disagree": 0, "too_close_to_tell": 1}, "on_each_pair's_order": {"agree": 26, "disagree": 0, "too_close_to_tell": 2}, "mean_difference": -0.0137, "mean_absolute_difference_as_percent_of_the_mean_size": 4.0, "mean_absolute_difference_in_changes_between_members_as_percent_of_their_mean_size": 12.9}, "RPBE against r²SCAN": {"on_each_member's_sign": {"agree": 8, "disagree": 0}, "on_each_pair's_order": {"agree": 27, "disagree": 0, "too_close_to_tell": 1}, "mean_difference": -0.109, "mean_absolute_difference_as_percent_of_the_mean_size": 9.0, "mean_absolute_difference_in_changes_between_members_as_percent_of_their_mean_size": 16.1}}}, {"quantity": "activation energy of that mover's dilute flux in the easiest direction less the perfect crystal's, in eV (with the segregation energy counted)", "methods_and_checks": ["r²SCAN forms and saddles in the DFT code, from a learned potential's search, with the other methods as single points on those structures, scaled to their own lattices. They're at 0 K, with one defect in a small periodic cell. Each migration barrier counts from the lowest state in its own cell, so an interface that binds the mover can have a higher one than the crystal and still carry more. A migration barrier leaves out the cost of forming the defect. Antisites weren't sought beside a guest, while one of the host's own defects stands for any small group that was found with that atom less or more. Guests weren't tried inside the liner or cap. This sort missed its lab check, of activation energies along wires' interfaces. Differences between liners or caps were off by 0.39 eV, or 128% of their measured size. Real liners and caps are often amorphous, and ours are crystals."], "members": [{"member": "H as an interstitial", "r²SCAN": -0.8, "PBEsol": -0.77, "RPBE": -0.74}, {"member": "B as an interstitial", "r²SCAN": -1.66, "PBEsol": -1.53, "RPBE": -1.55}, {"member": "C as an interstitial", "r²SCAN": -1.96, "PBEsol": -1.9, "RPBE": -1.84}, {"member": "N as an interstitial", "r²SCAN": -1.41, "PBEsol": -1.39, "RPBE": -1.3}, {"member": "O as an interstitial", "r²SCAN": -0.62, "PBEsol": -0.73, "RPBE": -0.57}, {"member": "F as an interstitial", "r²SCAN": -0.49, "PBEsol": -0.46, "RPBE": -0.53}, {"member": "the Al interstitial", "note": "In the perfect crystal its lowest form is Al on Ni and what that has displaced, which in r²SCAN is 0.22 eV under the lowest listed one with no antisite. For the Al interstitial, at the interface: its route along [001] passes a form with an atom on another element's site, and such routes weren't sought systematically. For the Al interstitial, in the perfect crystal: its lowest form has an atom on another element's site, and might come apart.", "r²SCAN": -2.12, "PBEsol": -2.13, "RPBE": -2.03}, {"member": "the Ni interstitial", "r²SCAN": -1.51, "PBEsol": -1.5, "RPBE": -1.41}], "agreement": {"margin": 0.05, "all methods": {"on_each_member's_sign": {"agree": 8, "disagree": 0}, "on_each_pair's_order": {"agree": 25, "disagree": 0, "too_close_to_tell": 3}}, "PBEsol against r²SCAN": {"on_each_member's_sign": {"agree": 8, "disagree": 0}, "on_each_pair's_order": {"agree": 26, "disagree": 0, "too_close_to_tell": 2}, "mean_difference": 0.02, "mean_absolute_difference_as_percent_of_the_mean_size": 3.8, "mean_absolute_difference_in_changes_between_members_as_percent_of_their_mean_size": 10.1}, "RPBE against r²SCAN": {"on_each_member's_sign": {"agree": 8, "disagree": 0}, "on_each_pair's_order": {"agree": 27, "disagree": 0, "too_close_to_tell": 1}, "mean_difference": 0.075, "mean_absolute_difference_as_percent_of_the_mean_size": 6.4, "mean_absolute_difference_in_changes_between_members_as_percent_of_their_mean_size": 7.6}}}]}